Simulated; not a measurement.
{"formula": "TiPdZn", "space_group": "P6_3/mmc", "property": "Bader charges", "method": {"name": "r²SCAN, with Bader's analysis of the density", "program": "our DFT code", "known_error": "In our tests on over 100 crystals, our DFT code's and VASP's mean charges of an element differed by 0.01 e in the median, and by about 0.3 e at most, in perchlorates, where our DFT code's match a calculation with all the electrons."}, "notes": ["A Bader charge is not an oxidation state: in a salt it's usually smaller, and in an alloy it also counts how the atoms share the space.", "Our own script averages the atoms' charges, and gives any maximum of the density on a bond between two like atoms of a non-metal or metalloid to those atoms.", "Electrons between the atoms, as in an electride, count as an atom's unless the density has a maximum there."], "caution": "The crystal's structure or ground state is in some doubt; see the notes after the results.", "values": {"mean_charges_e": {"Ti": 1.21, "Pd": -1.14, "Zn": -0.07}, "mean_basin_volumes_Å3": {"Ti": 11.0, "Pd": 19.8, "Zn": 13.5}}, "structure": {"cell": {"a": 4.415, "c": 5.241}, "sites": [["Ti", "2a", 0, 0, 0], ["Pd", "2c", "1/3", "2/3", 0.25], ["Zn", "2d", "1/3", "2/3", 0.75]], "relaxed_in": "r²SCAN", "starting_structure": "a guess, made by putting other elements into another crystal's structure, and relaxing or resizing it with learned potentials"}, "ground_state": {"method": "r²SCAN", "program": "our DFT code", "energy_above_hull_meV_per_atom": 0, "magnetic_order": "antiferromagnetic"}, "notes_on_the_results": {"notes": ["The remaining notes are on the crystal's structure and ground state.", "Learned potentials relaxed some other structures of this formula and put them higher, and DFT didn't calculate them, so one may still be lower.", "Only some starts reach its moments, and DFT often gives such a metal moments that the real one lacks, so this one's may not be real.", "In its magnetic order, a distortion shifts atoms by up to 0.02 Å, which is averaged out in the structure that is given."]}, "run_times": {"this_property": ["Our DFT code, r²SCAN single point with Bader charges (12 atoms, 864 k-points, spin-polarised): 85 s on 16 vCPUs (AMD EPYC)."]}}